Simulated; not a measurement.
{"formula": "Hf2NiRh5", "space_group": "Pbam", "property": "orbital make-up of the electronic states", "method": {"name": "r²SCAN, with Löwdin's projections of the states", "program": "our DFT code", "known_error": "In our tests on 61 crystals, our DFT code and VASP agreed within 0.05 eV on a centre and 1 point on a share nine times in ten, but another choice of orbitals often changes a share by 10 to 60% of itself, and typically moves a centre by 0.1 eV, or by 0.3 for an early metal's d and 0.7 for a metal's p."}, "notes": ["Our DFT code projects the states on free atoms' orbitals, made orthogonal by Löwdin's method, and our own script averages over energy, so counts and shares are approximate.", "A shell's centre is the mean energy of the middle 80% of its filled states, over all its element's atoms, and its marks are the means around their 10% and 90% points. Its count includes its share of the bonds, so a formally empty shell has one too.", "Energies are from the Fermi level, and states are counted down to −12 eV, or −17 for Hf 5d. A shell may have gaps between its marks, so its centre is a mean and needn't be a level. Weight in a distant band can pull a mark far out, and the centre too.", "Densities of states are of both spins, and are converged to about 5%, except beside narrow peaks and in dips. Those at the Fermi level are averaged over about 0.1 eV, so beside a steep edge they take in its tail.", "The rest of the states lies in shells that aren't named, such as most elements' outer s, or in no orbital, as between the atoms. Most metals' empty p shells aren't projected on, so their neighbours' counts and shares take in part of that weight.", "These states are calculated without spin–orbit coupling, which would split Hf 5d."], "structure": {"cell": {"a": 5.479, "b": 10.944, "c": 3.911}, "sites": [["Hf", "4g", 0.2424, 0.3744, 0], ["Ni", "2b", 0, 0, 0.5], ["Rh", "2d", 0, 0.5, 0.5], ["Rh", "4g", 0.2369, 0.1219, 0], ["Rh", "4h", 0.0108, 0.7513, 0.5]], "relaxed_in": "r²SCAN", "starting_structure": "a guess, made by putting other elements into another crystal's structure, and relaxing or resizing it with learned potentials"}, "values": {"filled_shells": {"Hf 5d": {"electrons_per_atom": 2.9, "centre_eV": -2.94, "lower_mark_eV": -5.0, "upper_mark_eV": -0.6}, "Ni 3d": {"electrons_per_atom": 8.8, "centre_eV": -1.7, "lower_mark_eV": -3.4, "upper_mark_eV": -0.7}, "Rh 4d": {"electrons_per_atom": 8.2, "centre_eV": -2.69, "lower_mark_eV": -4.7, "upper_mark_eV": -0.8}}, "states_at_the_fermi_level_per_eV_per_atom": 0.69, "mean_states_per_eV_per_atom_in_ranges_from_the_fermi_level": {"−1.5 to 0 eV": 1.38, "−0.3 to 0 eV": 0.84, "0 to 0.3 eV": 0.75, "0 to 1.5 eV": 0.4}, "shares_at_the_fermi_level_percent": {"Rh 4d": 58, "Hf 5d": 14, "Ni 3d": 14, "the rest": 15}, "states_at_the_fermi_level_per_eV_per_atom_of_its_element": {"Hf 5d": 0.38, "Ni 3d": 0.75, "Rh 4d": 0.64}}, "ground_state": {"method": "r²SCAN", "program": "our DFT code", "energy_above_hull_meV_per_atom": 3, "magnetic_order": "none"}, "notes_on_the_results": {"notes": ["Within 1.5 eV of the Fermi level the density of states, per eV and atom and averaged over about 0.1 eV, is highest (2.26) at −1.15 eV. Within 1.5 eV of the Fermi level it is lowest (0.033) at +1.40 eV."]}, "run_times": {"this_property": ["Our DFT code, r²SCAN single point with density of states (16 atoms, 252 k-points, 1,224-point k-mesh for the density of states): 73 s on 16 vCPUs (AMD EPYC)."]}}